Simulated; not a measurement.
{"subject": "Segregation of Y to the Σ7 (321)[-111] symmetric tilt boundary of Mo (bcc)", "series": ["Guests at the Σ7 (321)[-111] symmetric tilt boundary of Mo (bcc), in which the guest changes", "Y at the grain boundaries of Mo (bcc), in which the boundary changes", "Y at the Σ7 (321)[-111] symmetric tilt boundary of bcc metals, in which the host changes"], "method": "Plane-wave PAW r²SCAN, at a cutoff of 450 eV, with no spin–orbit coupling, zero-point energy or entropy. The periodic cell has 150 sites and one guest for every 0.93 nm² of the boundary, 9.3 Å from its images. Its size is fixed, and its second boundary, whose atoms are held, is 12.9 Å away. The learned potential PET-MAD proposed forms at the boundary from 24 starts. r²SCAN relaxed 6 of those forms, mostly the likeliest to be lowest. The perfect crystal, in a cell of 128 sites, was searched likewise. The starts had the guest both on sites and in holes, and an atom that it replaces goes to the perfect crystal. A guest beside a vacancy wasn't tried, and a large one may lie lower there. Relaxations ran to 0.015 eV/Å, looser than the program's default, on 4 k-points with a Gaussian smearing of 0.25 eV. Each energy is a single point on 26 k-points, at a smearing of 0.15 eV, with a search for lower electronic states, extrapolated to no smearing. In those the program solves a few k-points and interpolates to the rest, which isn't its default, and the search's trials take a coarser mesh. The other cells' meshes are about as dense. The other methods are such single points on r²SCAN's lowest structures, scaled to their own volume of Mo: PBEsol (300 eV, lengths × 0.9932) and RPBE (300 eV, lengths × 1.008). Neighbours are an element's atoms up to 1.25 times as far as its nearest. A segregation energy is a form's energy less that of the guest's lowest form in the perfect crystal, so a negative one means that the boundary binds it. Whether the guest would dissolve or precipitate isn't tested.", "known_errors": "In our tests on 14 cases in metals, twice the area moved the lowest segregation energy by 0.04 eV on average (6% of the mean size, and at most 0.20 eV), and the change in the work of separation by 0.05 eV on average (5% of the mean size, and at most 0.39 eV). Harder searches on other potentials found a form over 0.05 eV lower, in the bulk or at the boundary, in none of 40 random cases, and on the faces in 1 of 40.", "lab_check": "This sort missed its lab check, of segregation energies in metals. Differences between guests' enthalpies in one metal were off by 0.43 eV, or 139% of their measured size. The median of three of our higher-energy boundaries stood for a polycrystal. Ours is the lowest site's energy at 0 K, while a measurement is made hot, and averages over many sites.", "clean_boundary": {"method": "r²SCAN", "crystal": "bcc", "sigma": 7, "disorientation_deg": 38.21, "energy_J_m2": 1.988, "excess_volume_A": 0.24, "work_of_separation_J_m2": 4.53, "roomiest_hole_radius_A": 2.08, "roomiest_hole_radius_in_the_bulk_A": 1.76, "repeat_in_coincidence_cells": 1, "found_by": "A search of 2,444 trials on interatomic potentials, ranked by the learned PET-MAD, varied the grains' slide, the boundary's number of atoms and its repeat, at the crystal's composition. r²SCAN relaxed the lowest candidates, and this is the lowest of those that ended soundly, or the simplest that ties with it."}, "in_the_perfect_crystal": [{"form": "in place of Mo", "r²SCAN": {"site_without_the_guest": {"neighbours": "14 Mo at a mean 2.91 Å", "Voronoi_volume_A3": 15.6}, "guest_to_neighbours_A": {"Mo": [2.81, 2.81, 2.81, 2.81, 2.81, 2.81, 2.81, 2.81, 3.18, 3.18, 3.18, 3.18, 3.18, 3.18]}, "guest_Voronoi_volume_A3": 16.9, "largest_move_of_the_host_A": 0.08, "guest_Bader_charge_e": 1.23}}], "at_the_boundary": [{"form": "in place of Mo, 0.9 Å from the plane (the roomiest site)", "such_places_per_nm2": 5.38, "r²SCAN": {"site_without_the_guest": {"neighbours": "12 Mo at a mean 2.96 Å", "Voronoi_volume_A3": 18.0}, "guest_off_that_site_A": 0.35, "guest_to_neighbours_A": {"Mo": [2.83, 2.9, 2.91, 2.95, 3.0, 3.13, 3.13, 3.2, 3.22, 3.23, 3.31, 3.33, 3.48]}, "guest_Voronoi_volume_A3": 20.4, "largest_move_of_the_host_A": 0.31, "guest_Bader_charge_e": 1.42, "segregation_energy_eV": -1.86}}, {"form": "in place of Mo, 2.3 Å from the plane", "such_places_per_nm2": 5.38, "r²SCAN": {"site_without_the_guest": {"neighbours": "12 Mo at a mean 2.91 Å", "Voronoi_volume_A3": 17.1}, "guest_off_that_site_A": 0.35, "guest_to_neighbours_A": {"Mo": [2.74, 2.79, 2.85, 2.87, 2.95, 3.03, 3.06, 3.15, 3.15, 3.26, 3.3]}, "guest_Voronoi_volume_A3": 19.4, "largest_move_of_the_host_A": 0.29, "guest_Bader_charge_e": 1.34, "segregation_energy_eV": -1.07}}, {"form": "in place of Mo, 0.8 Å from the plane", "such_places_per_nm2": 5.38, "r²SCAN": {"site_without_the_guest": {"neighbours": "13 Mo at a mean 2.92 Å", "Voronoi_volume_A3": 16.4}, "guest_to_neighbours_A": {"Mo": [2.83, 2.86, 2.87, 2.92, 2.93, 2.93, 2.95, 2.96, 3.16, 3.19, 3.2, 3.25, 3.39]}, "guest_Voronoi_volume_A3": 18.9, "largest_move_of_the_host_A": 0.3, "guest_Bader_charge_e": 1.3, "segregation_energy_eV": -0.75}}, {"form": "in place of Mo, 2.0 Å from the plane", "such_places_per_nm2": 5.38, "r²SCAN": {"site_without_the_guest": {"neighbours": "13 Mo at a mean 2.88 Å", "Voronoi_volume_A3": 15.7}, "guest_to_neighbours_A": {"Mo": [2.77, 2.81, 2.83, 2.83, 2.86, 2.87, 2.93, 2.94, 3.08, 3.15, 3.17, 3.25, 3.34]}, "guest_Voronoi_volume_A3": 17.7, "largest_move_of_the_host_A": 0.29, "guest_Bader_charge_e": 1.26, "segregation_energy_eV": -0.25}}, {"form": "in place of Mo, 3.6 Å from the plane", "such_places_per_nm2": 5.38, "r²SCAN": {"site_without_the_guest": {"neighbours": "14 Mo at a mean 2.92 Å", "Voronoi_volume_A3": 15.8}, "guest_to_neighbours_A": {"Mo": [2.69, 2.73, 2.83, 2.84, 2.93, 2.94, 3.03, 3.04, 3.06, 3.24, 3.28, 3.29]}, "guest_Voronoi_volume_A3": 18.3, "largest_move_of_the_host_A": 0.67, "guest_Bader_charge_e": 1.28, "segregation_energy_eV": -0.23}}, {"form": "in place of Mo, 0.5 Å from the plane (the tightest site)", "such_places_per_nm2": 5.38, "r²SCAN": {"site_without_the_guest": {"neighbours": "11 Mo at a mean 2.80 Å", "Voronoi_volume_A3": 15.5}, "guest_off_that_site_A": 0.31, "guest_to_neighbours_A": {"Mo": [2.55, 2.75, 2.78, 2.84, 2.84, 2.9, 2.94, 3.01, 3.09, 3.13]}, "guest_Voronoi_volume_A3": 17.8, "largest_move_of_the_host_A": 0.29, "guest_Bader_charge_e": 1.16, "segregation_energy_eV": 0.09}}], "lowest_form": {"segregation_energy_eV": {"r²SCAN": -1.86, "PBEsol": -1.72, "RPBE": -1.74}, "agreement": "The methods agree on the sign. In r²SCAN, PBEsol and RPBE the boundary binds the guest. They span 0.14 eV, or 8% of the largest."}, "cohesion": {"method": "The cell is parted at the weakest cut that was found for the clean boundary (others may be as weak) by 13 Å of vacuum, with a dipole correction, and relaxed. The change in the work of separation is the guest's energy on the faces less that in its lowest form at the boundary (Rice and Wang's measure), so a positive one strengthens it and a negative one embrittles it. This is ideal brittle parting, with no plasticity, and it matters only as far as the guest gathers there. r²SCAN relaxed 4 of the potential's forms on the faces.", "lab_check": "This sort passed its lab check, of the sign of a guest's effect on cohesion in metals. Most of those measurements are loose, and the size of the change is unchecked.", "with_the_guest_in_its_lowest_form_on_or_just_under_either_face": {"form": "added, 1.3 Å beyond the outermost plane of a face", "r²SCAN": {"guest_to_neighbours_A": {"Mo": [2.88, 2.95, 2.99, 3.2, 3.39, 3.41]}, "largest_move_of_the_host_A": 0.08, "guest_Bader_charge_e": 1.32, "change_in_work_function_eV": -0.76, "segregation_energy_eV": -3.17}, "change_in_work_of_separation_eV_per_guest": {"r²SCAN": -1.32, "PBEsol": -1.31, "RPBE": -1.14}, "at_this_coverage": {"r²SCAN": {"J_m2": -0.23, "percent_of_the_clean_work": -5.0}}, "agreement": "The methods agree on the sign. In r²SCAN, PBEsol and RPBE it lowers the work of separation of the boundary. They span 0.18 eV, or 14% of the largest."}, "with_the_guest_left_where_that_cut_finds_it": {"form": "in place of Mo, in the outermost plane of a face", "r²SCAN": {"site_without_the_guest": {"neighbours": "10 Mo at a mean 2.85 Å"}, "guest_off_that_site_A": 0.76, "guest_to_neighbours_A": {"Mo": [2.91, 2.97, 2.98, 2.98, 3.21, 3.22, 3.25, 3.27, 3.55, 3.62]}, "largest_move_of_the_host_A": 0.2, "guest_Bader_charge_e": 1.4, "change_in_work_function_eV": -0.24, "segregation_energy_eV": -2.67}, "change_in_work_of_separation_eV_per_guest": {"r²SCAN": -0.81, "PBEsol": -0.83, "RPBE": -0.72}, "at_this_coverage": {"r²SCAN": {"J_m2": -0.14, "percent_of_the_clean_work": -3.1}}, "agreement": "The methods agree on the sign. In r²SCAN, PBEsol and RPBE it lowers the work of this parting, which isn't the easiest. They span 0.11 eV, or 13% of the largest."}}, "structure": {"about": "The lowest form at the boundary, relaxed in r²SCAN, in Å, from the guest outwards. The boundary is normal to z.", "cell": [[7.276, 6.806, 0.0], [-6.367, 6.806, 0.0], [0.0, 0.0, 25.746]], "atoms": "Y 0.00 0.00 0.00; Mo -0.95 2.67 -0.04; Mo -2.89 -0.06 0.25; Mo 0.94 -2.31 -1.50; Mo 2.93 -0.07 0.27; Mo 0.94 -2.46 1.45; Mo 1.80 2.55 -0.05; Mo 0.93 1.92 2.30; Mo -0.92 -0.49 3.03; Mo -0.92 -0.27 -3.07; Mo -1.82 -2.23 -1.46; Mo -1.81 -2.38 1.42; Mo 0.88 2.15 -2.39; Mo -1.80 1.91 2.29; Mo 1.81 -0.27 -3.05; Mo 1.81 -0.49 3.03; Mo -1.83 2.13 -2.37; Mo -0.04 -4.37 -0.07; Mo -3.66 2.45 -0.07; Mo 3.64 -2.16 -1.41; Mo 3.63 -2.39 1.45; Mo 0.02 4.45 1.46; Mo 3.65 1.89 2.28; Mo -3.64 -0.26 -3.03; Mo -3.64 -0.49 3.02; Mo 0.00 -2.67 -3.97; Mo 3.59 2.13 -2.39; Mo 0.03 4.66 -1.42; Mo 0.02 -2.93 3.92; Mo 0.01 1.43 4.76; Mo -0.01 1.71 -4.81; Mo -2.76 -4.32 -0.07; Mo -4.53 -2.17 -1.42; Mo -4.53 -2.39 1.45; Mo -0.96 -4.68 -2.40; Mo -5.42 -0.08 0.29; Mo -4.55 1.91 2.28; Mo 4.53 -0.26 -3.02; Mo 5.46 -0.07 0.25; Mo 4.55 -0.49 3.03; Mo -0.91 -4.92 2.28; Mo -2.75 -2.66 -3.96; Mo 2.74 -2.66 -3.97; Mo 1.79 -4.66 -2.39; Mo -0.90 3.88 3.93; Mo -2.71 -2.94 3.92; Mo 2.75 -2.93 3.94; Mo -2.72 1.43 4.76; Mo 2.75 1.42 4.76; Mo 0.90 -0.71 -5.62; Mo 0.92 -1.00 5.57; Mo 2.72 1.70 -4.81; Mo -2.74 1.71 -4.80; Mo 1.84 3.86 3.92; Mo -0.92 4.16 -3.95; Mo -1.81 -1.00 5.56; Mo -1.83 -0.71 -5.60; Mo 1.81 4.15 -3.95; Mo 3.63 -0.71 -5.61; Mo 3.64 -1.00 5.58; Mo -6.37 -0.24 -3.02; Mo -6.36 -0.48 3.03; Mo 0.90 -5.10 -4.81; Mo 0.92 -5.38 4.76; Mo -0.93 -3.13 -6.47; Mo -1.83 -5.11 -4.81; Mo -4.54 -1.00 5.58; Mo -4.56 -0.71 -5.61; Mo 0.92 3.36 6.43; Mo -0.90 -3.45 6.43; Mo 5.47 1.43 4.76; Mo -0.90 0.92 7.29; Mo 1.81 -3.13 -6.47; Mo -1.81 3.36 6.44; Mo -0.92 1.24 -7.32; Mo 0.89 3.68 -6.46; Mo 1.83 -3.45 6.43; Mo 1.83 0.92 7.30; Mo 1.81 1.24 -7.32; Mo -1.83 3.67 -6.47; Mo 0.01 5.81 5.58; Mo -3.66 -3.13 -6.46; Mo 3.65 3.36 6.43; Mo -3.62 0.92 7.29; Mo 0.00 -1.49 8.08; Mo -0.02 -1.18 -8.14; Mo -3.65 1.24 -7.32; Mo -0.02 6.10 -5.60; Mo 4.56 0.92 7.30; Mo -2.72 -1.49 8.08; Mo 2.73 -1.49 8.08; Mo 2.71 -1.18 -8.15; Mo -2.75 -1.18 -8.14; Mo 4.54 1.24 -7.32; Mo -0.01 -5.57 -7.32; Mo 0.01 -5.89 7.30; Mo 0.00 2.83 8.94; Mo -0.02 3.19 -8.97; Mo -0.90 5.31 8.08; Mo 0.89 -3.61 -8.97; Mo -2.73 2.83 8.94; Mo 2.73 2.83 8.94; Mo 0.91 -3.97 8.94; Mo 1.82 5.31 8.08; Mo -1.84 -3.61 -8.97; Mo 5.44 -1.17 -8.14; Mo -5.48 -1.17 -8.14; Mo 2.71 3.19 -8.97; Mo -2.75 3.19 -8.97; Mo 0.90 0.77 -9.88; Mo -1.82 -3.97 8.94; Mo 0.90 0.45 9.91; Mo -1.83 0.77 -9.87; Mo -1.83 0.45 9.91; Mo 3.63 0.77 -9.87; Mo 3.63 0.45 9.91; Mo -0.87 -1.97 10.46; Mo -0.92 -1.62 -10.61; Mo 1.86 -1.97 10.46; Mo 1.81 -1.62 -10.61; Mo -4.55 0.77 -9.88; Mo -4.56 0.45 9.91; Mo -3.60 -1.97 10.46; Mo -3.65 -1.62 -10.61; Mo 0.95 4.84 10.46; Mo 4.58 -1.97 10.46; Mo -0.92 -6.04 -9.88; Mo 4.53 -1.62 -10.61; Mo 6.36 0.45 9.91; Mo -0.95 2.41 11.50; Mo -0.92 2.70 -11.47; Mo 0.90 5.19 -10.61; Mo 1.78 2.41 11.50; Mo 1.81 2.70 -11.46; Mo -0.01 -4.10 -11.47; Mo -0.04 -4.39 11.50; Mo -3.68 2.42 11.50; Mo -3.65 2.70 -11.47; Mo -2.74 -4.10 -11.47; Mo -0.05 0.39 -12.56; Mo 4.51 2.41 11.50; Mo 2.68 0.39 -12.56; Mo -2.78 0.39 -12.56; Mo 0.93 -2.13 12.78; Mo -1.80 -2.13 12.78; Mo 3.65 -2.13 12.78; Mo 0.02 4.68 12.78; Mo 5.41 0.39 -12.56; Mo -5.51 0.39 -12.56; Mo -4.53 -2.13 12.78"}, "run_times": ["relaxations with the learned potential PET-MAD, which propose the guest's sites, 3 runs (128 to 150 atoms): 59 to 134 s each on 16 vCPUs (Intel Xeon).", "r²SCAN relaxation, 13 runs (128 to 150 atoms): 177 to 1,959 s each on 8 vCPUs (AMD EPYC, AMD EPYC 9755, Intel Xeon).", "r²SCAN single point, with a search for lower electronic states, in the DFT code, 8 runs (128 to 150 atoms): 340 to 2,073 s each on 16 vCPUs (AMD EPYC, Intel Xeon).", "PBEsol stresses of the perfect crystal, for its lattice, in the DFT code (1 atoms): 5 s on 16 vCPUs (AMD EPYC).", "PBEsol single point, with a search for lower electronic states, in the DFT code, 2 runs (128 atoms): 144 to 220 s each on 16 vCPUs (AMD EPYC, Intel Xeon).", "RPBE stresses of the perfect crystal, for its lattice, in the DFT code (1 atoms): 4 s on 16 vCPUs (AMD EPYC).", "RPBE single point, with a search for lower electronic states, in the DFT code, 2 runs (128 atoms): 100 to 201 s each on 16 vCPUs (AMD EPYC, Intel Xeon).", "r²SCAN single point, with a search for lower electronic states, in the DFT code, 2 runs (150 atoms): 36 to 58 s each on one H200.", "PBEsol single point, with a search for lower electronic states, in the DFT code, 3 runs (150 to 151 atoms): 21 to 34 s each on one H100.", "PBEsol single point, with a search for lower electronic states, in the DFT code, 2 runs (150 atoms): 22 to 25 s each on one H200.", "RPBE single point, with a search for lower electronic states, in the DFT code, 3 runs (150 to 151 atoms): 24 to 31 s each on one H100.", "RPBE single point, with a search for lower electronic states, in the DFT code, 2 runs (150 atoms): 26 to 27 s each on one H200.", "r²SCAN relaxation (150 atoms): 15 s on one H200.", "r²SCAN relaxation, 5 runs (150 to 151 atoms): 17 to 25 s each on one H100.", "r²SCAN single point, with a search for lower electronic states, in the DFT code, 3 runs (150 to 151 atoms): 70 to 89 s each on one H100."]}